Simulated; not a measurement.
{"material": "Pm-3m VIr₃(100) on F-43m CdS(100)", "family": "metals on semiconductors and insulators", "design": {"substrate": "CdS F-43m", "film": "VIr3", "fit": 1}, "method": "One abrupt interface between two stoichiometric slabs in vacuum, at 0 K, with the film strained to the substrate. Indices are on the axes of each space group's standard setting. Each crystal was relaxed beforehand in r²SCAN+rVV10 in VASP. The learned potential PET-MAD ranked its faces and endings, and with D3 chose the arrangement, and but for magnetic metals and some other magnets set the film's thinning and inner displacements and each slab's far face, which DFT holds as they are. r²SCAN+rVV10 in our DFT code (PAW, 480 eV, dipole correction) relaxed up to 6 Å on each side of the interface, and the same atoms of each slab alone, for up to three pairs of endings. The values are those of the pair with the highest work of separation less the cost of its two cuts, which is the potential's less what the bare slabs gain in DFT. Band edges are those of the unstrained bulk crystals in HSE06, plus any spin–orbit shift from r²SCAN in VASP, lined up by the atoms' potentials in each slab's middle, and followed to the interface along any field there.", "check_against_measurements": {"summary": "The barriers were compared with published measurements on 249 pairs, whatever face was measured and with a pair's two barriers related by its measured gap, and were 0.45 eV off for electrons and 0.53 for holes (root mean square), with the largest misses on wide gaps. Their differences between two substrates under one metal beat predicting none, though for electrons only narrowly without the gaps of over 5 eV, but those between two metals on one substrate didn't: they were 0.44 eV off against 0.38, though 70% of those measured at 0.2 eV or more had the right sign. The works were compared with those of 62 pairs, mostly from liquid drops on ceramics or glass and then raised by 28% (the median by which the solid metals' calculated surface energies exceed their liquids' measured surface tensions), and were 0.76 J/m² too high on average, most of all on nitrides, SiC and diamond, and their differences were worse than predicting none (1.04 against 0.54 J/m²). The dipole is unchecked. Where two metals' barriers were calculated to differ by 0.65 eV or more, the measured difference was typically a third of that, so a ranking of metals is the calculation's, and may not hold in real contacts. The 25 electron barriers that were calculated at 0.6 eV or less, with 1.5 eV or more for holes, were 0.5 eV too low on average. About a fifth of the library was added after this comparison: most of its magnets, ordered alloys and semimetals, every crystal of over 24 atoms, and those with Pr, Nd or a noble gas. Eleven electron barriers with those metals, seven of them Cr's, were then 0.77 eV off, or 0.43 without Cr on BN, which was 2.2 eV too low. Three more were stopped unfinished.", "properties": {"electron barrier": {"bar": "missed, with an error in a change of substrate of 0.63 eV, against a bar of 0.40 and 1.31 for predicting no change", "least_change_taken_as_resolved": "0.65 eV"}, "hole barrier": {"bar": "missed, with an error in a change of substrate of 0.80 eV, against a bar of 0.40 and 1.71 for predicting no change", "least_change_taken_as_resolved": "0.8 eV"}}, "failed": {"a barrier's change between two metals on one substrate": "an error of 0.44 eV, against a bar of 0.40 and 0.38 for predicting no change", "work of separation": "an error in a change of 1.04 J/m², against a bar of 0.45 and 0.54 for predicting no change"}}, "known_limit": "Against measurements of liquid metals on crystals with a gap, this method's works of separation did worse than predicting no change. They are those of ideal, clean faces, and can be many times the measured ones, above all on diamond, SiC and nitrides. Our DFT code often warns that a k-mesh, which is shifted off Γ, lacks the crystal's symmetry. For 107 bulk crystals with that warning, the HSE06 gaps were within 0.1 eV of VASP's. Its effect on the slabs is untested.", "warnings": ["Nothing tests how far the two crystals would react in time, or whether this interface could be grown. Other faces, endings or oxygen contents can give very different values."], "caution": "Some of these results are doubtful; see the notes after them.", "substrate": {"formula": "CdS", "space_group": "F-43m", "lattice_lengths_A": [5.862, 5.862, 5.862], "face": "(100)", "cells_in_the_ending": 2, "outer_planes_before_relaxing": "S, Cd₂ at 1.5 Å, S₂ at 2.9 Å", "on_the_relaxed_bare_face": "each element's outermost atom lies at a depth of 0.0 Å for S and 1.7 Å for Cd", "hse06_gap_eV": 2.11, "r2scan_rvv10_gap_without_spin_orbit_coupling_eV": 1.5, "spin_orbit_coupling_included": true, "bare_ionisation_energy_eV": 7.82, "bare_electron_affinity_eV": 5.71}, "film": {"formula": "VIr3", "space_group": "Pm-3m", "lattice_lengths_A": [3.8, 3.8, 3.8], "face": "(100)", "cells_in_the_ending": 1, "outer_planes_before_relaxing": "VIr, Ir₂ at 1.9 Å", "on_the_relaxed_bare_face": "each element's outermost atom lies at a depth of 0.0 Å for V and 0.0 Å for Ir", "note": "The lattice lengths are the unstrained crystal's, and the bare levels the strained film's.", "bare_work_function_eV": 5.31}, "fit": "5 cells of VIr₃(100) on 4 of CdS(100), with [02-1] along [01-1], in 68.7 Å² and 144 atoms; the film is strained by −2.4% and −2.4% in the plane and +1.8% along its normal", "values": {"electron_barrier_eV": 0.74, "hole_barrier_eV": 1.37, "work_of_separation_J_per_m2": 3.05, "shortest_distance_across_A": 2.34, "interface_dipole_eV": -1.14}, "standard_errors": {}, "definitions": {"electron_barrier_eV": "The substrate's conduction edge less the Fermi level.", "hole_barrier_eV": "The Fermi level less the substrate's valence edge.", "work_of_separation_J_per_m2": "The energy to part the interface into two relaxed slabs, with the film still strained.", "shortest_distance_across_A": "The shortest distance between an atom of the substrate and one of the film.", "interface_dipole_eV": "How far joining raises the film's levels against the substrate's, from where a common vacuum level puts them."}, "search": ["the learned potential PET-MAD, with D3's dispersion, relaxed 32 placings of 4 pairs of endings, and has a work of separation of 3.04 J/m² for this one", "CdS(100) is made neutral by a partly filled outer plane, and ends, before relaxing and in 2 cells of its face, in S, Cd₂ at 1.5 Å, S₂ at 2.9 Å", "VIr₃ ends, before relaxing and in one cell of its face, in VIr, Ir₂ at 1.9 Å"], "other_endings": ["in the same DFT with CdS ending in Cd, S₂ at 1.5 Å, Cd₂ at 2.9 Å, which ranks 0.20 J/m² behind: electron barrier −0.28 eV, hole barrier 2.39 eV, dipole +1.49 eV and work of separation 2.55 J/m², with a bare ionisation energy of 6.21 eV for CdS and V–S nearest across (its joined cell's furthest atom, of Cd, moved 2.84 Å; less sure, for charge in r²SCAN's own bands, a negative barrier, a rearranged joined cell and a rearranged bare slab)", "in the same DFT with VIr₃ ending in Ir₂, VIr at 1.9 Å, which ranks 0.40 J/m² behind: electron barrier 0.84 eV, hole barrier 1.27 eV, dipole −1.33 eV and work of separation 2.63 J/m², with a bare work function of 5.22 eV for VIr₃ and Ir–S nearest across (its joined cell's furthest atom, of Cd, moved 0.86 Å)"], "bonding": "shortest distance across 2.34 Å (V–S, the film's atom first); contacts within 1.17 times their covalent radii and 0.7 Å of both atoms' shortest: V–S 5.8 per nm² at 2.34–2.61 Å, Ir–S 5.8 per nm² at 2.36–2.41 Å, Ir–Cd 8.7 per nm² at 2.72–3.03 Å, V–Cd 8.7 per nm² at 2.87–3.16 Å", "structure": {"cell_A": [[0.0, 8.29, 0.0], [-8.29, 0.0, 0.0], [0.0, 0.0, 51.2]], "symbols": "S Cd Cd S S Cd Cd S S Cd Cd S S Cd Cd S S Cd Cd S S Cd Cd S S Cd Cd S S Cd Cd S S Cd Cd S S Cd Cd S S Cd Cd S S Cd Cd S S Cd Cd S S Cd Cd S S Cd Cd S S Cd Cd S Ir Ir V Ir Ir Ir V Ir Ir Ir V Ir Ir Ir V Ir Ir Ir V Ir Ir Ir V Ir Ir Ir V Ir Ir Ir V Ir Ir Ir V Ir Ir Ir V Ir Ir Ir V Ir Ir Ir V Ir Ir Ir V Ir Ir Ir V Ir Ir Ir V Ir Ir Ir V Ir Ir Ir V Ir Ir Ir V Ir Ir Ir V Ir Ir Ir V Ir", "substrate_atoms": 64, "positions_from_the_learned_potential_A": [[-6.32, 4.14, 6.61], [-6.19, 2.54, 8.37], [-2.04, 1.6, 8.36], [-8.28, 2.07, 9.78], [-8.27, 6.22, 9.77], [-8.27, 8.29, 11.25], [-0.02, 4.15, 11.24], [-6.22, 4.15, 12.7], [-2.07, 4.15, 12.7], [-2.07, 6.22, 14.17], [-2.07, 2.07, 14.17], [-0.0, 2.07, 15.63], [-0.0, 6.22, 15.63], [-4.15, 4.15, 17.1], [0.0, 4.15, 17.1], [-6.22, 4.15, 18.56], [-2.07, 4.15, 18.56], [-6.22, 2.07, 20.03], [-2.07, 2.07, 20.03], [-0.0, 2.07, 21.49], [-0.0, 6.22, 21.49], [-4.15, 4.15, 22.96], [0.0, 4.15, 22.96], [-6.22, 4.15, 24.43], [-2.07, 4.15, 24.43], [-2.03, 6.18, 25.9], [-2.13, 2.1, 25.86], [-0.03, 2.16, 27.29], [-8.27, 6.23, 27.39], [-0.63, 0.08, 28.69], [-7.64, 4.06, 28.87], [-2.0, 4.74, 29.7], [-2.17, 8.28, 6.61], [-2.05, 6.68, 8.37], [-6.19, 5.75, 8.36], [-4.14, 6.21, 9.78], [-4.13, 2.08, 9.77], [-4.13, 4.14, 11.25], [-4.17, 0.0, 11.24], [-2.07, 0.0, 12.7], [-6.22, 0.0, 12.7], [-6.22, 2.07, 14.17], [-6.22, 6.22, 14.17], [-4.15, 6.22, 15.63], [-4.15, 2.07, 15.63], [0.0, 0.0, 17.1], [-4.15, 0.0, 17.1], [-2.07, 0.0, 18.56], [-6.22, 0.0, 18.56], [-2.07, 6.22, 20.03], [-6.22, 6.22, 20.03], [-4.15, 6.22, 21.49], [-4.15, 2.07, 21.49], [0.0, 0.0, 22.96], [-4.15, 0.0, 22.96], [-2.07, 0.0, 24.43], [-6.22, 0.0, 24.43], [-6.22, 2.04, 25.89], [-6.25, 6.25, 25.88], [-4.15, 6.16, 27.32], [-4.14, 1.93, 27.37], [-4.68, 4.03, 28.68], [-3.61, 8.1, 28.87], [-6.3, 0.49, 29.69], [-2.79, 2.23, 44.59], [-3.62, 8.04, 44.59], [-4.45, 1.4, 42.8], [-1.96, 0.58, 42.76], [-2.79, 2.24, 40.82], [-3.62, 8.04, 40.82], [-4.45, 1.41, 38.9], [-1.96, 0.58, 38.9], [-2.79, 2.24, 36.97], [-3.62, 8.04, 36.97], [-4.45, 1.41, 35.1], [-1.96, 0.58, 35.03], [-2.78, 2.22, 33.07], [-3.63, 8.06, 33.1], [-4.41, 1.45, 31.27], [-1.96, 0.54, 31.09], [-7.76, 3.89, 44.59], [-0.3, 1.4, 44.59], [-1.13, 3.06, 42.8], [-6.94, 2.23, 42.76], [-7.77, 3.89, 40.82], [-0.3, 1.41, 40.82], [-1.13, 3.06, 38.9], [-6.94, 2.24, 38.9], [-7.77, 3.89, 36.97], [-0.3, 1.4, 36.97], [-1.12, 3.07, 35.1], [-6.95, 2.23, 35.03], [-7.77, 3.88, 33.07], [-0.3, 1.38, 33.06], [-1.15, 3.01, 31.25], [-6.93, 2.26, 31.14], [-1.13, 7.21, 44.59], [-1.96, 4.72, 44.59], [-2.79, 6.38, 42.8], [-0.3, 5.55, 42.76], [-1.13, 7.21, 40.82], [-1.96, 4.72, 40.82], [-2.79, 6.38, 38.9], [-0.3, 5.55, 38.9], [-1.13, 7.21, 36.97], [-1.96, 4.72, 36.97], [-2.79, 6.38, 35.1], [-0.3, 5.55, 35.04], [-1.17, 7.19, 33.11], [-1.96, 4.71, 33.11], [-2.81, 6.4, 31.27], [-0.3, 5.55, 31.19], [-6.11, 0.58, 44.59], [-6.93, 6.38, 44.59], [-7.77, 8.04, 42.8], [-5.28, 7.21, 42.76], [-6.11, 0.58, 40.82], [-6.94, 6.38, 40.82], [-7.77, 8.04, 38.9], [-5.28, 7.21, 38.9], [-6.11, 0.58, 36.97], [-6.94, 6.38, 36.97], [-7.76, 8.03, 35.09], [-5.28, 7.21, 35.03], [-6.11, 0.59, 33.09], [-6.94, 6.38, 33.09], [-7.8, 7.99, 31.31], [-5.27, 7.22, 31.17], [-4.45, 5.55, 44.59], [-5.28, 3.06, 44.59], [-6.11, 4.72, 42.8], [-3.62, 3.89, 42.76], [-4.45, 5.55, 40.82], [-5.28, 3.06, 40.82], [-6.11, 4.72, 38.9], [-3.62, 3.89, 38.9], [-4.45, 5.55, 36.97], [-5.28, 3.06, 36.97], [-6.1, 4.72, 35.1], [-3.62, 3.88, 35.03], [-4.45, 5.57, 33.08], [-5.28, 3.07, 33.08], [-6.08, 4.73, 31.22], [-3.63, 3.89, 31.19]], "relaxed_positions_A": [[-6.32, 4.14, 6.61], [-6.19, 2.54, 8.37], [-2.04, 1.6, 8.36], [-8.28, 2.07, 9.78], [-8.27, 6.22, 9.77], [-8.27, 8.29, 11.25], [-0.02, 4.15, 11.24], [-6.22, 4.15, 12.7], [-2.07, 4.15, 12.7], [-2.07, 6.22, 14.17], [-2.07, 2.07, 14.17], [0.0, 2.07, 15.63], [0.0, 6.22, 15.63], [-4.15, 4.15, 17.1], [0.0, 4.15, 17.1], [-6.22, 4.15, 18.56], [-2.07, 4.15, 18.56], [-6.22, 2.07, 20.03], [-2.07, 2.07, 20.03], [0.0, 2.07, 21.49], [0.0, 6.22, 21.49], [-4.15, 4.15, 22.96], [0.0, 4.15, 22.96], [-6.22, 4.15, 24.43], [-2.07, 4.15, 24.43], [-2.03, 6.18, 25.9], [-2.12, 2.11, 25.86], [-0.03, 2.19, 27.3], [-8.26, 6.25, 27.39], [-0.63, 0.12, 28.69], [-7.67, 4.11, 28.89], [-2.0, 4.75, 29.73], [-2.17, 8.28, 6.61], [-2.05, 6.68, 8.37], [-6.19, 5.75, 8.36], [-4.14, 6.21, 9.78], [-4.13, 2.08, 9.77], [-4.13, 4.14, 11.25], [-4.17, 0.0, 11.24], [-2.07, 0.0, 12.7], [-6.22, 0.0, 12.7], [-6.22, 2.07, 14.17], [-6.22, 6.22, 14.17], [-4.15, 6.22, 15.63], [-4.15, 2.07, 15.63], [0.0, 0.0, 17.1], [-4.15, 0.0, 17.1], [-2.07, 0.0, 18.56], [-6.22, 0.0, 18.56], [-2.07, 6.22, 20.03], [-6.22, 6.22, 20.03], [-4.15, 6.22, 21.49], [-4.15, 2.07, 21.49], [0.0, 0.0, 22.96], [-4.15, 0.0, 22.96], [-2.07, 0.0, 24.43], [-6.22, 0.0, 24.43], [-6.22, 2.04, 25.88], [-6.24, 6.25, 25.88], [-4.15, 6.11, 27.32], [-4.14, 1.88, 27.36], [-4.65, 3.96, 28.72], [-3.62, 8.06, 28.9], [-6.28, 0.5, 29.71], [-2.79, 2.23, 44.62], [-3.62, 8.03, 44.62], [-4.45, 1.4, 42.83], [-1.97, 0.58, 42.8], [-2.8, 2.24, 40.85], [-3.62, 8.04, 40.86], [-4.45, 1.4, 38.94], [-1.97, 0.58, 38.94], [-2.8, 2.23, 37.01], [-3.62, 8.04, 37.01], [-4.46, 1.41, 35.12], [-1.97, 0.58, 35.06], [-2.78, 2.23, 33.08], [-3.64, 8.07, 33.11], [-4.41, 1.44, 31.26], [-1.96, 0.55, 31.11], [-7.77, 3.89, 44.62], [-0.31, 1.4, 44.62], [-1.14, 3.06, 42.83], [-6.94, 2.23, 42.8], [-7.77, 3.89, 40.85], [-0.31, 1.41, 40.86], [-1.14, 3.06, 38.94], [-6.94, 2.23, 38.94], [-7.77, 3.89, 37.01], [-0.31, 1.4, 37.01], [-1.13, 3.07, 35.12], [-6.95, 2.24, 35.06], [-7.77, 3.88, 33.1], [-0.31, 1.39, 33.07], [-1.15, 2.99, 31.25], [-6.93, 2.26, 31.17], [-1.14, 7.21, 44.62], [-1.96, 4.72, 44.62], [-2.8, 6.38, 42.83], [-0.31, 5.55, 42.8], [-1.14, 7.21, 40.85], [-1.97, 4.72, 40.86], [-2.8, 6.38, 38.94], [-0.31, 5.55, 38.94], [-1.14, 7.21, 37.01], [-1.97, 4.72, 37.01], [-2.8, 6.37, 35.12], [-0.3, 5.56, 35.07], [-1.17, 7.19, 33.12], [-1.97, 4.71, 33.16], [-2.8, 6.41, 31.26], [-0.3, 5.54, 31.24], [-6.11, 0.58, 44.62], [-6.94, 6.38, 44.62], [-7.77, 8.03, 42.83], [-5.28, 7.21, 42.8], [-6.11, 0.58, 40.85], [-6.94, 6.38, 40.86], [-7.77, 8.04, 38.94], [-5.28, 7.21, 38.94], [-6.11, 0.58, 37.01], [-6.94, 6.38, 37.01], [-7.76, 8.04, 35.12], [-5.28, 7.21, 35.07], [-6.11, 0.59, 33.14], [-6.94, 6.38, 33.12], [-7.8, 8.0, 31.3], [-5.3, 7.21, 31.22], [-4.45, 5.55, 44.62], [-5.28, 3.06, 44.62], [-6.11, 4.72, 42.83], [-3.62, 3.89, 42.8], [-4.45, 5.55, 40.85], [-5.28, 3.06, 40.86], [-6.11, 4.72, 38.94], [-3.62, 3.89, 38.94], [-4.45, 5.55, 37.01], [-5.28, 3.06, 37.01], [-6.12, 4.72, 35.12], [-3.63, 3.88, 35.06], [-4.45, 5.57, 33.11], [-5.28, 3.07, 33.1], [-6.09, 4.75, 31.24], [-3.62, 3.91, 31.23]], "largest_force_eV_per_A": 0.019}, "notes_on_the_results": {"warnings": ["CdS's bare levels, and so the dipole, are those of its partly filled plane, and may be far from a real surface's. So may the line-up, where the crystals hardly bond."]}, "run_times": ["structure search with the learned potential PET-MAD and D3 (144 atoms): 344 s on 16 vCPUs (AMD EPYC).", "r²SCAN+rVV10 potentials and edges of a bulk crystal in our DFT code (2 atoms): 13 s on 16 vCPUs (Intel Xeon).", "HSE06 band edges of a bulk crystal in our DFT code (2 atoms): 7 s on 16 vCPUs (Intel Xeon).", "r²SCAN+rVV10 relaxation of a slab in our DFT code, 7 runs (64 to 144 atoms): 26 to 1,010 s each on 16 vCPUs (AMD EPYC, Intel Xeon).", "r²SCAN+rVV10 single point of a slab in our DFT code, 3 runs (144 atoms): 284 to 702 s each on 60 vCPUs (AMD EPYC, Intel Xeon).", "r²SCAN+rVV10 single point of a slab in our DFT code, 4 runs (64 to 80 atoms): 41 to 150 s each on 16 vCPUs (AMD EPYC, Intel Xeon)."]}